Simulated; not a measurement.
{"material": "Fm-3m Rb₂TeCl₆(110) on Cmcm CaPtO₃(110)", "family": "junctions of semiconductors and insulators", "design": {"substrate": "CaPtO3", "film": "Rb2TeCl6", "fit": 1}, "method": "One abrupt interface between two stoichiometric slabs in vacuum, at 0 K, with the film strained to the substrate. Indices are on the axes of each space group's standard setting. Each crystal was relaxed beforehand in r²SCAN+rVV10 in VASP. The learned potential PET-MAD ranked its faces and endings, and with D3 chose the arrangement, and but for magnetic metals and some other magnets set the film's thinning and inner displacements and each slab's far face, which DFT holds as they are. r²SCAN+rVV10 in our DFT code (PAW, 480 eV, dipole correction) relaxed up to 6 Å on each side of the interface, and the same atoms of each slab alone, for up to three pairs of endings. The values are those of the pair with the highest work of separation less the cost of its two cuts, which is the potential's less what the bare slabs gain in DFT. Band edges are those of the unstrained bulk crystals in HSE06, plus any spin–orbit shift from r²SCAN in VASP, lined up by the atoms' potentials in each slab's middle, and followed to the interface along any field there.", "check_against_measurements": {"summary": "The valence offsets were compared with published measurements on 103 pairs, whatever face was measured, and the conduction offsets on 40, many of them derived from measured gaps. They were 0.91 and 0.93 eV off (root mean square). Half of the valence offsets were within 0.38 eV, but 19 missed by over 1 eV, and the worst by 3.9 eV. Sorted afterwards, those with a face that is said to be made neutral by a partly filled plane, or with a warning of a field, did no better than predicting no change, and those with a gap of over 6 eV were about 1.2 eV off. The work and the dipole are unchecked. About a fifth of the library was added after this comparison: most of its magnets, ordered alloys and semimetals, every crystal of over 24 atoms, and those with Pr, Nd or a noble gas.", "properties": {"valence offset": {"bar": "missed, with a mean error in a change of 0.92 eV, against a bar of 0.35 and 1.76 for predicting no change", "least_change_taken_as_resolved": "0.95 eV"}, "conduction offset": {"bar": "missed, with a mean error in a change of 0.70 eV, against a bar of 0.35 and 1.42 for predicting no change", "least_change_taken_as_resolved": "0.95 eV"}}}, "known_limit": "Our DFT code often warns that a k-mesh, which is shifted off Γ, lacks the crystal's symmetry. For 107 bulk crystals with that warning, the HSE06 gaps were within 0.1 eV of VASP's. Its effect on the slabs is untested.", "warnings": ["Nothing tests how far the two crystals would react in time, or whether this interface could be grown. Other faces, endings or oxygen contents can give very different values."], "caution": "Some of these results are doubtful; see the notes after them.", "substrate": {"formula": "CaPtO3", "space_group": "Cmcm", "lattice_lengths_A": [3.142, 9.849, 7.357], "face": "(110)", "cells_in_the_ending": 1, "outer_planes_before_relaxing": "O, O at 0.8 Å, Ca at 1.1 Å, Pt₂O at 1.8 Å (the cut goes through a plane of O₂, and leaves it partly filled, with O)", "on_the_relaxed_bare_face": "each element's outermost atom lies at a depth of 0.0 Å for O, 0.6 Å for Ca and 1.6 Å for Pt", "hse06_gap_eV": 3.11, "r2scan_rvv10_gap_without_spin_orbit_coupling_eV": 1.64, "spin_orbit_coupling_included": true, "bare_ionisation_energy_eV": 6.75, "bare_electron_affinity_eV": 3.64}, "film": {"formula": "Rb2TeCl6", "space_group": "Fm-3m", "lattice_lengths_A": [10.144, 10.144, 10.144], "face": "(110)", "cells_in_the_ending": 1, "outer_planes_before_relaxing": "Cl₂, Rb₂TeCl₂ at 1.8 Å (the cut goes through a plane of Cl₄, and leaves it partly filled, with Cl₂)", "on_the_relaxed_bare_face": "each element's outermost atom lies at a depth of 0.0 Å for Cl, 1.6 Å for Te and 1.9 Å for Rb", "note": "The lattice lengths are the unstrained crystal's, and the bare levels the strained film's.", "hse06_gap_eV": 3.07, "r2scan_rvv10_gap_without_spin_orbit_coupling_eV": 2.66, "spin_orbit_coupling_included": true, "bare_ionisation_energy_eV": 6.97, "bare_electron_affinity_eV": 3.9}, "fit": "1 cell of Rb₂TeCl₆(110) on 2 of CaPtO₃(110), with [1-10] along [001], in 76.1 Å² and 214 atoms; the film is strained by +2.6% and +1.9% in the plane and −1.1% along its normal", "values": {"valence_offset_eV": -0.26, "conduction_offset_eV": -0.29, "work_of_separation_J_per_m2": 1.17, "shortest_distance_across_A": 1.94, "interface_dipole_eV": -0.04, "alignment": "staggered (type II), with the lower conduction edge in Rb₂TeCl₆ and the higher valence edge in CaPtO₃"}, "standard_errors": {}, "definitions": {"valence_offset_eV": "The film's valence edge less the substrate's.", "conduction_offset_eV": "The film's conduction edge less the substrate's.", "work_of_separation_J_per_m2": "The energy to part the interface into two relaxed slabs, with the film still strained.", "shortest_distance_across_A": "The shortest distance between an atom of the substrate and one of the film.", "interface_dipole_eV": "How far joining raises the film's levels against the substrate's, from where a common vacuum level puts them."}, "search": ["the learned potential PET-MAD, with D3's dispersion, relaxed 30 placings of 2 pairs of endings, and has a work of separation of 1.10 J/m² for this one", "CaPtO₃ ends, before relaxing and in one cell of its face, in O, O at 0.8 Å, Ca at 1.1 Å, Pt₂O at 1.8 Å (the cut goes through a plane of O₂, and leaves it partly filled, with O)", "Rb₂TeCl₆ ends, before relaxing and in one cell of its face, in Cl₂, Rb₂TeCl₂ at 1.8 Å (the cut goes through a plane of Cl₄, and leaves it partly filled, with Cl₂)"], "other_endings": ["in the same DFT with CaPtO₃ ending in O₂, Ca at 0.4 Å, Pt₂O at 1.0 Å, O at 1.4 Å, which ranks 0.35 J/m² behind: valence offset −1.08 eV, conduction offset −1.12 eV, dipole −0.39 eV and work of separation 0.65 J/m², with a bare ionisation energy of 6.28 eV for CaPtO₃ and Cl–Pt nearest across (its joined cell's furthest atom, of Rb, moved 1.12 Å; less sure, for states deep in a bare slab's gap)"], "bonding": "shortest distance across 1.94 Å (Te–O, the film's atom first); contacts within 1.17 times their covalent radii and 0.7 Å of both atoms' shortest: Te–O 1.3 per nm² at 1.94 Å, Cl–Pt 2.6 per nm² at 2.34–2.37 Å, Cl–Ca 6.6 per nm² at 2.74–2.97 Å, Rb–O 3.9 per nm² at 2.76–3.00 Å", "structure": {"cell_A": [[0.0, 7.357, 0.0], [-10.338, 0.0, 0.0], [0.0, 0.0, 60.48]], "symbols": "O O Ca O Pt Pt O Ca O O O O Ca O Pt Pt O Ca O O O O Ca O Pt Pt O Ca O O O O Ca O Pt Pt O Ca O O O O Ca O Pt Pt O Ca O O O O Ca O Pt Pt O Ca O O O O Ca O Pt Pt O Ca O O O O Ca O Pt Pt O Ca O O O O Ca O Pt Pt O Ca O O O O Ca O Pt Pt O Ca O O O O Ca O Pt Pt O Ca O O O O Ca O Pt Pt O Ca O O O O Ca O Pt Pt O Ca O O O O Ca O Pt Pt O Ca O O O O Ca O Pt Pt O Ca O O O O Ca O Pt Pt O Ca O O Cl Cl Rb Rb Te Cl Cl Cl Cl Cl Cl Rb Rb Te Cl Cl Cl Cl Cl Cl Rb Rb Te Cl Cl Cl Cl Cl Cl Rb Rb Te Cl Cl Cl Cl Cl Cl Rb Rb Te Cl Cl Cl Cl Cl Cl Rb Rb Te Cl Cl Cl Cl", "substrate_atoms": 160, "positions_from_the_learned_potential_A": [[-4.44, 0.93, 7.34], [-2.02, 4.32, 7.9], [-0.85, 2.4, 8.01], [-4.32, 5.71, 8.6], [-3.52, 3.95, 9.03], [-3.74, 0.26, 8.96], [-2.79, 2.01, 9.13], [-1.16, 5.6, 9.62], [-0.15, 0.35, 10.17], [-0.16, 3.42, 10.09], [-2.91, 7.03, 10.86], [-2.95, 3.99, 10.93], [-1.78, 1.83, 11.2], [-0.2, 5.51, 11.73], [-4.62, 3.67, 12.0], [-4.59, 7.35, 12.01], [-3.83, 1.84, 12.23], [-2.25, 5.55, 12.71], [-1.13, 0.35, 13.1], [-1.13, 3.33, 13.1], [-3.88, 7.01, 13.87], [-3.88, 4.03, 13.87], [-2.73, 1.84, 14.24], [-1.17, 5.52, 14.74], [-0.39, 3.68, 14.98], [-0.39, 0.0, 14.98], [-4.78, 1.84, 15.23], [-3.23, 5.52, 15.73], [-2.08, 0.35, 16.09], [-2.08, 3.33, 16.09], [-4.83, 7.01, 16.87], [-4.83, 4.03, 16.87], [-3.68, 1.84, 17.23], [-2.13, 5.52, 17.73], [-1.35, 3.68, 17.98], [-1.35, 0.0, 17.98], [-0.57, 1.84, 18.23], [-4.18, 5.52, 18.72], [-3.04, 0.35, 19.09], [-3.04, 3.33, 19.09], [-0.62, 7.01, 19.86], [-0.62, 4.03, 19.86], [-4.64, 1.84, 20.23], [-3.08, 5.52, 20.72], [-2.3, 3.68, 20.97], [-2.3, 0.0, 20.97], [-1.52, 1.84, 21.22], [-5.14, 5.52, 21.72], [-3.99, 0.35, 22.08], [-3.99, 3.33, 22.08], [-1.57, 7.01, 22.85], [-1.57, 4.03, 22.85], [-0.42, 1.84, 23.22], [-4.04, 5.52, 23.72], [-3.26, 3.68, 23.96], [-3.26, 0.0, 23.96], [-2.48, 1.84, 24.21], [-0.92, 5.52, 24.71], [-4.95, 0.35, 25.07], [-4.95, 3.33, 25.07], [-2.51, 7.02, 25.84], [-2.51, 4.02, 25.84], [-1.39, 1.83, 26.24], [-4.97, 5.53, 26.68], [-4.19, 3.7, 26.93], [-4.21, 0.02, 26.93], [-3.45, 1.85, 27.2], [-1.87, 5.49, 27.8], [-0.73, 0.3, 28.16], [-0.71, 3.33, 28.1], [-3.5, 7.06, 28.77], [-3.48, 3.99, 28.8], [-2.49, 1.89, 29.31], [-0.81, 5.42, 29.84], [-5.22, 3.44, 29.88], [-5.08, 7.15, 29.98], [-4.5, 1.68, 30.43], [-2.86, 5.2, 31.02], [-1.78, 3.25, 30.93], [-4.83, 6.57, 31.73], [-9.61, 0.93, 7.34], [-7.19, 4.32, 7.9], [-6.02, 2.4, 8.01], [-9.48, 5.71, 8.6], [-8.69, 3.95, 9.03], [-8.91, 0.26, 8.96], [-7.96, 2.01, 9.13], [-6.33, 5.6, 9.62], [-5.32, 0.35, 10.17], [-5.33, 3.42, 10.09], [-8.08, 7.03, 10.86], [-8.12, 3.99, 10.93], [-6.95, 1.83, 11.2], [-5.36, 5.51, 11.73], [-9.79, 3.67, 12.0], [-9.75, 7.35, 12.01], [-9.0, 1.84, 12.23], [-7.42, 5.55, 12.71], [-6.3, 0.35, 13.1], [-6.3, 3.33, 13.1], [-9.04, 7.01, 13.87], [-9.04, 4.03, 13.87], [-7.9, 1.84, 14.24], [-6.34, 5.52, 14.74], [-5.56, 3.68, 14.98], [-5.56, 0.0, 14.98], [-9.95, 1.84, 15.23], [-8.4, 5.52, 15.73], [-7.25, 0.35, 16.09], [-7.25, 3.33, 16.09], [-10.0, 7.01, 16.87], [-10.0, 4.03, 16.87], [-8.85, 1.84, 17.23], [-7.3, 5.52, 17.73], [-6.52, 3.68, 17.98], [-6.52, 0.0, 17.98], [-5.74, 1.84, 18.23], [-9.35, 5.52, 18.72], [-8.21, 0.35, 19.09], [-8.21, 3.33, 19.09], [-5.78, 7.01, 19.86], [-5.78, 4.03, 19.86], [-9.81, 1.84, 20.23], [-8.25, 5.52, 20.72], [-7.47, 3.68, 20.97], [-7.47, 0.0, 20.97], [-6.69, 1.84, 21.22], [-10.31, 5.52, 21.72], [-9.16, 0.35, 22.08], [-9.16, 3.33, 22.08], [-6.74, 7.01, 22.85], [-6.74, 4.03, 22.85], [-5.59, 1.84, 23.22], [-9.21, 5.52, 23.72], [-8.43, 3.68, 23.96], [-8.43, 0.0, 23.96], [-7.65, 1.84, 24.21], [-6.09, 5.52, 24.71], [-10.12, 0.35, 25.07], [-10.12, 3.33, 25.07], [-7.72, 7.02, 25.84], [-7.7, 4.01, 25.85], [-6.56, 1.81, 26.22], [-10.17, 5.5, 26.73], [-9.38, 3.67, 26.98], [-9.4, 7.34, 26.97], [-8.62, 1.82, 27.22], [-7.05, 5.54, 27.7], [-5.88, 0.35, 28.05], [-5.87, 3.37, 27.99], [-8.64, 6.96, 28.83], [-8.62, 3.96, 28.86], [-7.59, 1.77, 29.27], [-5.91, 5.36, 29.64], [-0.04, 3.56, 29.99], [-10.26, 7.25, 29.98], [-9.57, 1.74, 30.24], [-7.74, 5.07, 30.85], [-6.75, 3.06, 31.01], [-9.17, 6.76, 31.66], [-4.7, 7.18, 53.14], [-4.69, 3.66, 53.14], [-7.03, 5.43, 51.2], [-2.37, 5.43, 51.2], [-4.7, 1.74, 51.5], [-2.15, 1.74, 51.38], [-7.25, 1.75, 51.38], [-9.89, 3.64, 49.72], [-9.86, 7.21, 49.72], [-4.69, 3.52, 49.61], [-4.7, 7.32, 49.6], [-2.13, 1.75, 47.88], [-7.27, 1.74, 47.88], [-9.87, 5.42, 47.87], [-7.32, 5.4, 47.83], [-2.08, 5.45, 47.82], [-4.72, 7.27, 46.1], [-4.68, 3.57, 46.1], [-9.85, 7.25, 46.1], [-9.89, 3.59, 46.1], [-7.27, 5.42, 44.33], [-2.12, 5.43, 44.33], [-4.7, 1.74, 44.33], [-2.14, 1.76, 44.33], [-7.25, 1.73, 44.33], [-9.88, 3.6, 42.56], [-9.84, 7.25, 42.55], [-4.68, 3.57, 42.55], [-4.72, 7.27, 42.55], [-2.1, 1.74, 40.78], [-7.29, 1.75, 40.78], [-9.86, 5.42, 40.78], [-7.31, 5.44, 40.78], [-2.08, 5.41, 40.78], [-4.72, 7.27, 39.01], [-4.68, 3.57, 39.01], [-9.85, 7.25, 39.01], [-9.89, 3.59, 39.01], [-7.22, 5.38, 37.3], [-2.2, 5.44, 37.28], [-4.72, 1.72, 37.23], [-2.13, 1.73, 37.22], [-7.24, 1.71, 37.29], [-9.87, 4.51, 35.6], [-9.51, 0.81, 34.66], [-4.78, 3.51, 35.35], [-4.68, 7.2, 35.53], [-1.97, 2.35, 33.86], [-6.28, 1.43, 33.14], [-9.82, 6.09, 33.41], [-7.38, 5.66, 33.68], [-2.28, 5.49, 33.75], [-1.7, 0.29, 31.43], [-9.62, 3.62, 32.24]], "relaxed_positions_A": [[-4.44, 0.93, 7.34], [-2.02, 4.32, 7.9], [-0.85, 2.4, 8.01], [-4.32, 5.71, 8.6], [-3.52, 3.95, 9.03], [-3.74, 0.26, 8.96], [-2.79, 2.01, 9.13], [-1.16, 5.6, 9.62], [-0.15, 0.35, 10.17], [-0.16, 3.42, 10.09], [-2.91, 7.03, 10.86], [-2.95, 3.99, 10.93], [-1.78, 1.83, 11.2], [-0.2, 5.51, 11.73], [-4.62, 3.67, 12.0], [-4.59, 7.35, 12.01], [-3.83, 1.84, 12.23], [-2.25, 5.55, 12.71], [-1.13, 0.35, 13.1], [-1.13, 3.33, 13.1], [-3.88, 7.01, 13.87], [-3.88, 4.03, 13.87], [-2.73, 1.84, 14.24], [-1.17, 5.52, 14.74], [-0.39, 3.68, 14.98], [-0.39, 0.0, 14.98], [-4.78, 1.84, 15.23], [-3.23, 5.52, 15.73], [-2.08, 0.35, 16.09], [-2.08, 3.33, 16.09], [-4.83, 7.01, 16.87], [-4.83, 4.03, 16.87], [-3.68, 1.84, 17.23], [-2.13, 5.52, 17.73], [-1.35, 3.68, 17.98], [-1.35, 0.0, 17.98], [-0.57, 1.84, 18.23], [-4.18, 5.52, 18.72], [-3.04, 0.35, 19.09], [-3.04, 3.33, 19.09], [-0.62, 7.01, 19.86], [-0.62, 4.03, 19.86], [-4.64, 1.84, 20.23], [-3.08, 5.52, 20.72], [-2.3, 3.68, 20.97], [-2.3, 0.0, 20.97], [-1.52, 1.84, 21.22], [-5.14, 5.52, 21.72], [-3.99, 0.35, 22.08], [-3.99, 3.33, 22.08], [-1.57, 7.01, 22.85], [-1.57, 4.03, 22.85], [-0.42, 1.84, 23.22], [-4.04, 5.52, 23.72], [-3.26, 3.68, 23.96], [-3.26, 0.0, 23.96], [-2.48, 1.84, 24.21], [-0.92, 5.52, 24.71], [-4.95, 0.35, 25.07], [-4.95, 3.33, 25.07], [-2.51, 7.01, 25.83], [-2.51, 4.02, 25.83], [-1.38, 1.83, 26.22], [-4.98, 5.51, 26.68], [-4.19, 3.68, 26.91], [-4.18, -0.02, 26.93], [-3.43, 1.83, 27.19], [-1.87, 5.51, 27.74], [-0.71, 0.33, 28.11], [-0.69, 3.32, 28.09], [-3.43, 6.99, 28.8], [-3.47, 3.98, 28.78], [-2.47, 1.85, 29.26], [-0.78, 5.44, 29.75], [-5.23, 3.57, 29.87], [-5.2, 7.33, 29.89], [-4.51, 1.78, 30.32], [-2.81, 5.16, 30.73], [-1.75, 3.25, 30.87], [-6.66, 7.52, 31.06], [-9.61, 0.93, 7.34], [-7.19, 4.32, 7.9], [-6.02, 2.4, 8.01], [-9.48, 5.71, 8.6], [-8.69, 3.95, 9.03], [-8.91, 0.26, 8.96], [-7.96, 2.01, 9.13], [-6.33, 5.6, 9.62], [-5.32, 0.35, 10.17], [-5.33, 3.42, 10.09], [-8.08, 7.03, 10.86], [-8.12, 3.99, 10.93], [-6.95, 1.83, 11.2], [-5.36, 5.51, 11.73], [-9.79, 3.67, 12.0], [-9.75, 7.35, 12.01], [-9.0, 1.84, 12.23], [-7.42, 5.55, 12.71], [-6.3, 0.35, 13.1], [-6.3, 3.33, 13.1], [-9.04, 7.01, 13.87], [-9.04, 4.03, 13.87], [-7.9, 1.84, 14.24], [-6.34, 5.52, 14.74], [-5.56, 3.68, 14.98], [-5.56, 0.0, 14.98], [-9.95, 1.84, 15.23], [-8.4, 5.52, 15.73], [-7.25, 0.35, 16.09], [-7.25, 3.33, 16.09], [-10.0, 7.01, 16.87], [-10.0, 4.03, 16.87], [-8.85, 1.84, 17.23], [-7.3, 5.52, 17.73], [-6.52, 3.68, 17.98], [-6.52, 0.0, 17.98], [-5.74, 1.84, 18.23], [-9.35, 5.52, 18.72], [-8.21, 0.35, 19.09], [-8.21, 3.33, 19.09], [-5.78, 7.01, 19.86], [-5.78, 4.03, 19.86], [-9.81, 1.84, 20.23], [-8.25, 5.52, 20.72], [-7.47, 3.68, 20.97], [-7.47, 0.0, 20.97], [-6.69, 1.84, 21.22], [-10.31, 5.52, 21.72], [-9.16, 0.35, 22.08], [-9.16, 3.33, 22.08], [-6.74, 7.01, 22.85], [-6.74, 4.03, 22.85], [-5.59, 1.84, 23.22], [-9.21, 5.52, 23.72], [-8.43, 3.68, 23.96], [-8.43, 0.0, 23.96], [-7.65, 1.84, 24.21], [-6.09, 5.52, 24.71], [-10.12, 0.35, 25.07], [-10.12, 3.33, 25.07], [-7.7, 7.01, 25.85], [-7.69, 4.01, 25.85], [-6.57, 1.82, 26.22], [-10.15, 5.5, 26.71], [-9.36, 3.66, 26.98], [-9.38, 7.35, 26.97], [-8.58, 1.82, 27.28], [-7.08, 5.48, 27.69], [-5.82, 0.29, 28.03], [-5.83, 3.34, 27.99], [-8.65, 6.97, 28.84], [-8.6, 3.98, 28.86], [-7.6, 1.78, 29.44], [-5.91, 5.46, 29.6], [-0.02, 3.58, 29.96], [-10.31, 7.28, 29.96], [-9.6, 1.75, 30.26], [-7.73, 5.43, 30.86], [-6.68, 3.35, 31.06], [-9.38, 6.82, 31.72], [-4.88, 7.22, 53.02], [-4.87, 3.7, 53.02], [-7.21, 5.47, 51.09], [-2.55, 5.47, 51.08], [-4.88, 1.79, 51.38], [-2.33, 1.78, 51.26], [-7.43, 1.79, 51.26], [-10.06, 3.68, 49.6], [-10.04, 7.25, 49.6], [-4.87, 3.57, 49.49], [-4.88, 7.36, 49.49], [-2.31, 1.79, 47.76], [-7.45, 1.78, 47.76], [-10.05, 5.46, 47.76], [-7.49, 5.44, 47.71], [-2.26, 5.49, 47.71], [-4.89, 7.31, 45.98], [-4.85, 3.61, 45.98], [-10.03, 7.29, 45.98], [-10.07, 3.64, 45.98], [-7.45, 5.46, 44.21], [-2.3, 5.47, 44.21], [-4.87, 1.79, 44.21], [-2.32, 1.8, 44.21], [-7.43, 1.77, 44.21], [-10.06, 3.64, 42.44], [-10.02, 7.29, 42.44], [-4.86, 3.61, 42.44], [-4.9, 7.31, 42.44], [-2.28, 1.79, 40.66], [-7.47, 1.79, 40.66], [-10.04, 5.46, 40.66], [-7.49, 5.48, 40.66], [-2.26, 5.45, 40.67], [-4.89, 7.31, 38.89], [-4.85, 3.61, 38.89], [-10.03, 7.29, 38.89], [-10.07, 3.64, 38.89], [-7.43, 5.42, 37.22], [-2.41, 5.5, 37.15], [-4.89, 1.78, 37.11], [-2.31, 1.78, 37.12], [-7.42, 1.77, 37.15], [-10.15, 4.42, 35.52], [-9.91, 0.75, 34.75], [-4.95, 3.62, 35.32], [-4.86, 7.34, 35.32], [-2.15, 2.41, 33.72], [-6.99, 1.76, 33.29], [-10.07, 6.07, 33.37], [-7.64, 5.79, 33.81], [-2.66, 5.47, 33.51], [-1.78, 0.29, 31.4], [-9.62, 3.69, 32.2]], "largest_force_eV_per_A": 0.03}, "notes_on_the_results": {"warnings": ["Alone, the slab of CaPtO₃ has states deep in its gap, as a face that isn't fully reconstructed does. Its bare levels, the dipole and the work may therefore be far from a real surface's, and so may the line-up where the crystals hardly bond.", "Rb₂TeCl₆'s bare levels, and so the dipole, are those of its partly filled plane, and may be far from a real surface's. So may the line-up, where the crystals hardly bond.", "The joined cell has rearranged, moving an atom of O in CaPtO₃ by 2.4 Å and an atom of Cl in Rb₂TeCl₆ by 2.2 Å, and another search could end elsewhere."]}, "run_times": ["structure search with the learned potential PET-MAD and D3 (214 atoms): 687 s on 16 vCPUs (AMD EPYC).", "r²SCAN+rVV10 potentials and edges of a bulk crystal in our DFT code, 2 runs (9 to 10 atoms): 5 s each on 16 vCPUs (AMD EPYC).", "HSE06 band edges of a bulk crystal in our DFT code, 2 runs (9 to 10 atoms): 6 to 7 s each on 16 vCPUs (AMD EPYC).", "r²SCAN+rVV10 relaxation of a slab in our DFT code, 5 runs (54 to 214 atoms): 20 to 906 s each on 16 vCPUs (AMD EPYC, Intel Xeon).", "r²SCAN+rVV10 single point of a slab in our DFT code, 5 runs (54 to 214 atoms): 28 to 403 s each on 16 vCPUs (AMD EPYC, Intel Xeon)."]}